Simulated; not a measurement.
{"title": "Diffusion of In through Pd₂Si, as an interstitial", "series": ["Guests in Pd₂Si, between the sites", "In in silicides, between the sites"], "method": "Plane-wave PAW DFT in our DFT code, in a neutral periodic cell of the ideal crystal, of fixed size, at 0 K, with no zero-point energy or spin–orbit coupling. The learned potential PET-OMat-S 1.0 proposed starting structures, and gives none of the values. r²SCAN relaxed them with quicker settings: a 2×2×2 k-mesh, a smearing of 0.2 eV, coarser grids, larger cores for a host's late metals, and plane waves that fade out around 390 eV. r²SCAN's energies are single points at those structures, on a 6×6×5 mesh (interpolated from a coarser one) with that cutoff at 390 eV and a search for lower electronic and magnetic states, and are extrapolated from a smearing of 0.1 eV to none. PBEsol, RPBE and optB86b-vdW gave single points on the coarse mesh, with spin only where r²SCAN has moments and with those structures stretched to each one's own lattice, and take r²SCAN's correction for the mesh.", "search": "The potential found 11 forms and tried 54 paths between them. r²SCAN then made 13 relaxations, screened the saddles that could matter by single points, and made 4 climbing-image elastic bands, from bent starts. No saddle's vibrations were calculated. The search lets the guest push out a host atom that stays near, but adds no other defect to the ideal crystal. This is diffusion through the perfect lattice, while in a real film grain boundaries are often much faster.", "definitions": "The migration barrier is the highest saddle of the lowest path found on which the guest can travel without end, over the defect's lowest form. The highest saddle over the guest's own element is the solution energy plus the barrier. The guest comes from body-centred tetragonal In. A relaxation volume is by how much the defect would swell the crystal at a fixed shape (which the bulk modulus also assumes), and directions are on the conventional cell's three axes.", "known_errors": "Interstitials' barriers in compounds haven't been checked against measurements. In tests, a final mesh 1.6 times as dense moved 9 barriers by 0.01 eV on average (0.4% of their size, and 0.03 eV at most), and 21 vacancies' formation energies by 0.03 eV on average (1.4% of their size, and 0.13 eV at most). Cells of twice the size moved 14 barriers by 0.09 eV on average (3.0% of their size, and 0.39 eV at most), and 12 vacancies' formation energies by 0.07 eV on average (2.3% of their size, and 0.29 eV at most). VASP in our DFT code's place moved 7 barriers by 0.01 eV on average (0.3% of their size, and 0.02 eV at most), and 4 vacancies' formation energies by 0.01 eV on average (0.3% of their size, and 0.02 eV at most). The search can miss a lower path or form. Of 53 routes that a test searched again, twice as hard and with other potentials, 4 ended with a saddle or a resting form over 0.1 eV lower, and 2 with one that much higher, by up to 23% of the barrier. ", "host": {"name": "Pd₂Si", "structure": "Fe₂P type", "space_group": "P-62m (189)", "r²SCAN lattice constants, Å": [6.468, 6.468, 3.505], "r²SCAN bulk modulus, GPa": 194, "supercell": "108 sites, at least 11.2 Å from their images", "formation energy, eV per atom": {"r²SCAN": -0.69, "PBEsol": -0.76, "RPBE": -0.66, "optB86b-vdW": -0.67}, "r²SCAN mean Bader charges, e": {"Pd": -0.39, "Si": 0.78}, "r²SCAN chemical potentials, in eV from the pure elements'": {"Pd-rich": {"Pd": 0.0, "Si": -2.08}, "Si-rich": {"Pd": -1.04, "Si": 0.0}}}, "values": {"migration barrier, eV": {"r²SCAN": 2.83, "PBEsol": 2.9, "RPBE": 2.57, "optB86b-vdW": 2.74}, "solution energy, eV": {"r²SCAN": 0.41, "PBEsol": 0.66, "RPBE": 0.49, "optB86b-vdW": 0.61}, "highest saddle over the guest's own element, eV": {"r²SCAN": 3.24, "PBEsol": 3.56, "RPBE": 3.07, "optB86b-vdW": 3.35}, "directions": "That barrier is for travel along [0 0 1] or any equivalent. No way in all three dimensions was established.", "agreement": "r²SCAN, PBEsol, RPBE and optB86b-vdW put the migration barrier from 2.57 to 2.90 eV, a spread of 12% of r²SCAN's value."}, "rates": {"about": "Each is log₁₀ of a rate in s⁻¹, as ν exp(−E/kT) with that functional's energy. ν is 4 THz, the frequency in a sine-shaped well of the limiting hop's r²SCAN height, length and mass. That leaves out the entropy and the number of equivalent hops, which can add two or more decades, and an error of 0.1 eV is 0.75 decades at 400 °C.", "one interstitial's passages over the highest saddle": {"100 °C": {"r²SCAN": -25.6, "PBEsol": -26.5, "RPBE": -22.2, "optB86b-vdW": -24.4}, "400 °C": {"r²SCAN": -8.6, "PBEsol": -9.1, "RPBE": -6.7, "optB86b-vdW": -7.9}, "800 °C": {"r²SCAN": -0.7, "PBEsol": -1.0, "RPBE": 0.5, "optB86b-vdW": -0.3}}}, "the lowest form, in r²SCAN": {"form": "The guest lies off the sites, 1.75 Å from the nearest. Empty or shared sites: Si (1.8 Å from the guest), Si (1.8 Å from the guest). An atom of Si (2.9 Å from the guest) lies off the sites, 2.35 Å from an atom of Pd. An atom of Si (2.9 Å from the guest) lies off the sites, 2.35 Å from an atom of Pd.", "guest's nearest atoms' distances, Å": {"Pd": [2.56, 2.56, 2.56, 2.87, 2.87, 2.87, 2.87, 2.87, 2.87], "Si": [2.86, 2.86]}, "guest's Bader charge, e": 0.68, "guest's Bader volume, Å³": 14.8, "guest's moment, μB": 0.0, "relaxation volume, Å³": 23.8, "atoms around the guest (x y z from it, Å)": "Pd -0.70 2.47 0.00; Pd 2.49 -0.62 0.00; Pd -1.79 -1.84 0.00; Si 0.00 0.00 -2.86; Si 0.00 0.00 2.86; Pd -2.22 0.40 -1.78; Pd -2.22 0.40 1.78; Pd 0.77 -2.13 -1.77; Pd 0.77 -2.13 1.77; Pd 1.46 1.72 -1.78; Pd 1.46 1.72 1.78"}, "the highest saddle, in r²SCAN": {"on a hop in which": "an atom of Si moves 3.78 Å, the guest moves 1.75 Å, an atom of Si moves 1.41 Å and an atom of Si moves 1.15 Å", "guest's nearest atoms' distances, Å": {"Pd": [2.59, 2.59, 2.7, 2.74, 2.79, 2.82, 2.83, 2.89, 3.02], "Si": [2.81, 3.33]}, "guest's Bader charge, e": 0.73, "guest's Bader volume, Å³": 15.2, "guest's moment, μB": 0.0, "relaxation volume, Å³": 31.5, "atoms around the guest (x y z from it, Å)": "Pd -2.56 -0.37 0.13; Pd 1.65 -2.00 0.14; Pd 1.01 2.45 -0.52; Pd -0.70 -2.05 -1.68; Pd 2.17 0.34 -1.72; Si 1.05 2.03 1.64; Pd -1.46 1.69 -1.73; Pd -0.70 -1.99 1.89; Pd -1.39 1.75 1.84; Pd 2.17 0.16 2.10; Si 0.02 0.03 -3.33"}, "path": {"about": "Energies here are r²SCAN's with the quicker settings, over form A, which is the lowest with the final ones. These hops can be repeated without end, and each round advances the guest by 3.51 Å along [0 0 1] on average.", "forms": {"A": {"energy, eV": 0.0, "form": "The guest lies off the sites, 1.75 Å from the nearest. Empty or shared sites: Si (1.8 Å from the guest), Si (1.8 Å from the guest). An atom of Si (2.9 Å from the guest) lies off the sites, 2.35 Å from an atom of Pd. An atom of Si (2.9 Å from the guest) lies off the sites, 2.35 Å from an atom of Pd."}, "B": {"energy, eV": 0.18, "form": "The guest is on a site of Si, 0.08 Å from its centre. Empty or shared site: Si (3.8 Å from the guest). An atom of Si (4.1 Å from the guest) lies off the sites, 2.31 Å from an atom of Pd. An atom of Si (4.1 Å from the guest) lies off the sites, 2.31 Å from an atom of Pd."}}, "hops": [{"from": "A", "to": "B", "in which": "an atom of Si moves 3.78 Å, the guest moves 1.75 Å, an atom of Si moves 1.41 Å and an atom of Si moves 1.15 Å", "top, eV": 2.76}, {"from": "B", "to": "A", "in which": "an atom of Si moves 3.78 Å, the guest moves 1.75 Å, an atom of Si moves 1.41 Å and an atom of Si moves 1.15 Å", "top, eV": 2.76}]}, "run_times": ["r²SCAN relaxation of the perfect supercell, in our DFT code (108 atoms): 83 s on 16 vCPUs (AMD EPYC).", "r²SCAN single points at the full cutoff, on the fine mesh with a search for lower electronic states, and on the coarse mesh, in our DFT code, 3 runs (108 to 109 atoms): 28 to 32 s each on one H100.", "single points in PBEsol, RPBE, optB86b-vdW, in our DFT code, 2 runs (108 to 109 atoms): 11 to 19 s each on one H100.", "relaxations of a reference crystal or molecule in each functional, in our DFT code, 8 runs (1 to 9 atoms): 5 to 43 s each on 8 vCPUs (AMD EPYC, Intel Xeon).", "a search for forms and paths with the learned potential PET-OMat-S 1.0, which only proposes structures, 2 runs (109 atoms): 1,240 to 1,509 s each on 8 vCPUs (AMD EPYC).", "a stretch of the search for the lowest path, which is many r²SCAN relaxations and elastic bands, in our DFT code (109 atoms): 277 s on one H100."]}